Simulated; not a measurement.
{"material": "amorphous Si₅₅Y₄₅ oxynitride with 19% N", "family": "silicate, aluminate and oxynitride glasses", "design": {"Al": 0, "Mg": 0, "Sr": 0, "La": 0, "Y": 45, "Sc": 0, "Ta": 0, "Ti": 0, "nitrogen": 19}, "nominal_atomic_percent": {"Si": 20.98, "Y": 17.17, "O": 50.1, "N": 11.75}, "method": "One small cell of this glass, which a learned potential quenched from the melt. r²SCAN in the DFT code relaxed the atoms without spin, in a cell whose volume the potential had set, and HSE06 was run on the result. A gap lies between a cell's highest filled and lowest empty levels at Γ, so tail and defect states count. The formation energy is from the elements' crystals and O₂ and N₂ molecules, with no correction. The quench is many orders of magnitude faster than any real melt's, and the glass has no hydrogen or pores, so a deposited film may be denser or lighter. This composition may crystallise, unmix or lose nitrogen when it is really melted.", "check_against_measurements": "None of these values has been checked against measurements.", "atoms_in_the_cell": {"N": 9, "O": 41, "Si": 16, "Y": 15}, "shows_crystalline_order": false, "formation_energy_ev_per_atom": -3.0, "r2scan_gap_ev": 4.004, "hse06_gap_ev": 4.949, "relaxation": {"converged": true, "steps": 5, "energy_change_ev": -0.073, "largest_force_left_ev_per_angstrom": 0.047}, "structure_from_the_learned_potential": {"cubic_cell_side_angstrom": 10.23, "positions_angstrom": {"N": [[4.718, 2.313, 4.798], [5.921, 0.658, 6.809], [8.67, 7.18, 7.329], [4.855, 7.094, 4.107], [4.792, 4.382, 2.736], [10.141, 6.249, 2.399], [0.919, 0.537, 0.717], [8.706, 4.336, 1.739], [3.465, 9.684, 1.743]], "O": [[0.935, 6.805, 8.393], [3.744, 4.15, 9.972], [1.692, 2.834, 1.648], [8.03, 2.633, 6.902], [6.266, 9.752, 1.682], [9.089, 6.269, 9.97], [1.019, 4.915, 0.341], [5.46, 9.888, 4.214], [6.304, 5.324, 9.709], [0.963, 8.638, 3.705], [10.145, 2.216, 8.682], [3.521, 6.333, 6.494], [9.471, 8.79, 9.258], [7.727, 6.266, 3.834], [0.216, 1.746, 6.156], [5.978, 5.625, 6.307], [3.488, 0.138, 5.752], [7.028, 2.778, 3.246], [4.44, 6.953, 9.356], [9.522, 1.749, 2.639], [2.417, 9.051, 9.443], [6.75, 8.142, 9.599], [2.639, 3.885, 7.505], [10.192, 6.681, 5.318], [5.811, 6.864, 1.59], [5.319, 8.181, 6.639], [2.035, 4.15, 4.75], [3.251, 6.419, 2.046], [7.702, 0.63, 8.582], [1.537, 1.014, 3.568], [9.922, 4.311, 7.095], [9.204, 4.251, 4.367], [1.222, 8.137, 1.197], [8.357, 8.844, 5.232], [4.872, 0.728, 9.967], [2.495, 1.22, 8.076], [0.299, 9.18, 6.454], [7.632, 2.002, 0.824], [8.976, 8.809, 2.298], [4.921, 1.848, 2.053], [5.947, 2.917, 8.409]], "Si": [[0.152, 7.961, 2.464], [9.623, 7.225, 8.748], [4.758, 6.089, 2.691], [6.844, 1.758, 7.705], [5.046, 0.742, 5.35], [5.898, 6.845, 10.121], [8.889, 5.313, 3.22], [9.529, 7.94, 6.045], [9.659, 2.732, 7.222], [0.93, 1.504, 2.115], [5.349, 2.879, 3.353], [9.79, 5.374, 0.893], [8.248, 2.73, 2.13], [4.923, 6.815, 5.808], [2.087, 9.545, 0.765], [4.873, 0.32, 1.323]], "Y": [[5.696, 3.306, 0.363], [0.633, 0.094, 8.388], [8.052, 10.003, 0.414], [2.255, 4.572, 2.727], [4.052, 9.978, 8.117], [9.99, 0.212, 4.578], [1.491, 5.496, 6.411], [7.157, 8.904, 7.5], [2.445, 6.685, 10.077], [8.161, 5.212, 5.998], [1.976, 2.962, 9.521], [6.855, 8.338, 3.397], [4.636, 4.847, 8.023], [3.249, 9.04, 3.873], [2.55, 2.326, 5.85]]}}, "structure_relaxed_by_dft": {"cubic_cell_side_angstrom": 10.23, "positions_angstrom": {"N": [[4.716, 2.318, 4.794], [5.918, 0.654, 6.798], [8.653, 7.187, 7.338], [4.839, 7.104, 4.099], [4.801, 4.394, 2.731], [10.142, 6.259, 2.401], [0.942, 0.565, 0.708], [8.724, 4.331, 1.749], [3.475, 9.696, 1.747]], "O": [[0.933, 6.808, 8.41], [3.754, 4.126, 9.959], [1.663, 2.849, 1.674], [8.041, 2.603, 6.884], [6.28, 9.768, 1.687], [9.086, 6.27, 9.981], [1.033, 4.934, 0.346], [5.457, 9.894, 4.197], [6.318, 5.318, 9.699], [0.956, 8.63, 3.721], [10.144, 2.235, 8.686], [3.526, 6.313, 6.482], [9.487, 8.787, 9.268], [7.727, 6.255, 3.826], [0.231, 1.73, 6.188], [5.986, 5.637, 6.29], [3.496, 0.145, 5.747], [7.036, 2.791, 3.238], [4.436, 6.931, 9.355], [9.513, 1.739, 2.639], [2.421, 9.075, 9.45], [6.737, 8.136, 9.618], [2.621, 3.882, 7.519], [10.169, 6.673, 5.322], [5.804, 6.856, 1.587], [5.29, 8.18, 6.627], [2.043, 4.162, 4.775], [3.247, 6.417, 2.04], [7.716, 0.615, 8.572], [1.518, 1.005, 3.571], [9.919, 4.307, 7.083], [9.25, 4.26, 4.366], [1.231, 8.158, 1.205], [8.338, 8.822, 5.215], [4.878, 0.732, 9.969], [2.501, 1.224, 8.058], [0.266, 9.186, 6.457], [7.644, 1.994, 0.812], [8.981, 8.815, 2.294], [4.936, 1.861, 2.043], [5.965, 2.913, 8.384]], "Si": [[0.156, 7.965, 2.468], [9.616, 7.224, 8.755], [4.752, 6.094, 2.683], [6.855, 1.737, 7.695], [5.046, 0.742, 5.341], [5.893, 6.827, 10.122], [8.906, 5.314, 3.223], [9.507, 7.931, 6.045], [9.658, 2.734, 7.228], [0.916, 1.51, 2.124], [5.352, 2.894, 3.35], [9.8, 5.378, 0.897], [8.247, 2.723, 2.12], [4.924, 6.808, 5.802], [2.091, 9.56, 0.77], [4.885, 0.335, 1.327]], "Y": [[5.698, 3.309, 0.342], [0.613, 0.118, 8.388], [8.054, 9.99, 0.419], [2.241, 4.577, 2.746], [4.041, 9.979, 8.119], [9.981, 0.218, 4.597], [1.486, 5.498, 6.424], [7.123, 8.882, 7.51], [2.449, 6.689, 10.098], [8.161, 5.199, 5.99], [1.98, 2.956, 9.538], [6.853, 8.325, 3.388], [4.644, 4.825, 7.997], [3.26, 9.029, 3.876], [2.547, 2.339, 5.851]]}}, "run_times": ["a learned potential's quench at 7 K/ps in LAMMPS, 4 melts to a run, 4 runs (401 atoms): 3,188 to 3,821 s each on 4 vCPUs (AMD EPYC).", "a learned potential's quench of 6 small cells in LAMMPS (81 atoms): 214 s on 4 vCPUs (AMD EPYC).", "r²SCAN relaxation, 6 runs (79 to 81 atoms): 24 to 73 s each on 16 vCPUs (Intel Xeon).", "r²SCAN single point, 6 runs (79 to 81 atoms): 11 to 16 s each on 16 vCPUs (Intel Xeon).", "HSE06 single point, 6 runs (79 to 81 atoms): 21 to 47 s each on 16 vCPUs (Intel Xeon)."]}